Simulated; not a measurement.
{"property": "nucleation of a metal on a surface: a small cluster, flat against heaped", "metal": "Cu", "atoms": 5, "substrate": "bare RuO₂(110)", "series": ["Cu clusters on bare RuO₂(110), by the number of atoms", "Clusters of 5 atoms on bare RuO₂(110), by the metal", "Clusters of 5 Cu atoms, by the substrate"], "slab": "The slab was cut from the bulk crystal, with 3 trilayers. The lowest is held at the bulk's places. Its cell has 108 atoms. This slab's lowest state is magnetic in r²SCAN+rVV10, and more weakly so in RPBE, which wasn't checked against a measurement.", "method": "Plane-wave PAW DFT, with a dipole correction, a 3×3 k-mesh and 0.15 eV of Gaussian smearing, from which the energies are extrapolated to none. PBEsol (cutoff 510 eV) chose the structures. r²SCAN+rVV10 (570 eV) and RPBE (510 eV) relaxed those again wherever they give a value, with no wider search. All are on r²SCAN+rVV10's lattice. In the DFT code each final energy had a search for lower electronic states with collinear spins, which doesn't try every magnetic order. There is no spin–orbit, zero-point or thermal term, and no vibrations were calculated. The free atom is in each method's lowest state, which needn't be the real atom's.", "search": "The learned potentials PET-MAD-S v1.6.0 and PET-OMat-S v1.0.0 (with D3) and a third one relaxed 470 random, grown and altered starts, and any that split or came within 4.3 Å of its periodic image was dropped. PBEsol at 450 eV on a 2×2 k-mesh shifted off Γ began to relax 16 of their low structures, and went on with 9, of which 5 had the full settings. A potential also chose some of the relaxations' steps, but every structure here ends on DFT's own forces (at most 0.06 eV/Å, or 0.08 in the other relaxed methods). In r²SCAN+rVV10 and RPBE the lone adatom is a lower one, at another site or spin than the one that is printed, from a separate search for its diffusion in the same cell. The clusters had no such search, so that is left out of the agreement on the binding's sign.", "definitions": "A cluster is heaped if an atom sits on top of others, or stands over 1.2 Å above one and clearly further from the slab, so an upright one counts. Any other is called flat, and can be tilted, puckered or even three-dimensional. Either may be a saddle. One under which a bond of the slab has parted counts apart, as reacted. Reactions, alloying and defects weren't searched for. But for their difference, the energies are of the lower of flat and heaped, and a positive binding is a gain.", "known_errors": "This method missed our own marks against measurements. In r²SCAN+rVV10, dimers' binding on metals had a median error of 47% (0.09 eV; always guessing the measured median gives 34%), too strong in 6 of 14, with the right sign in 10 of 11 changes over 0.1 eV. Lone atoms' binding, nearly all on metals, had a median error of 26% (0.53 eV; always guessing the measured median gives 15%), too strong in 21 of 26, with the right sign in 48 of 62 changes over 0.1 eV. Whether the flat cluster of six is the lower gave the observed wetting in 50 of 59 pairs, and wrongly said 'wets' in 9 and 'does not wet' in 0, while guessing that metals alone are wetted gets 50. No nitride, silica or passivated face was among these. A search of twice the effort from another seed, on 25 random pairs of this sort, ended over 0.1 eV lower for 8 of 129 structures and as much higher for 1 (by at most 1.2 eV, or 11% of that one's binding against free atoms). It found 6 forms that the first hadn't, and missed 3. With a denser mesh (and a metal one layer thicker) or a wider sheet, the binding per atom of 12 clusters of four against free atoms moved by at most 0.09 eV (2%). Heaped less flat moved by at most 0.11 eV (10% of its mean size), but for one case whose new search missed the lowest heap, by 2.0 eV.", "doubts": ["Some of these results are doubtful; see the notes after them."], "energies_eV": {"heaped less flat, for the whole cluster (positive if flat is lower)": {"PBEsol": -0.78, "r²SCAN+rVV10": -0.74, "RPBE": -0.93}, "binding per atom, against lone adatoms": {"PBEsol": 0.94, "r²SCAN+rVV10": 0.84, "RPBE": 0.74}, "binding of the last atom, against a lone adatom": {"PBEsol": 1.15, "r²SCAN+rVV10": 1.09, "RPBE": 1.05}, "energy per atom over the bulk metal": {"PBEsol": 0.67, "r²SCAN+rVV10": 0.66, "RPBE": 0.54}, "binding per atom, against free atoms": {"PBEsol": 3.4, "r²SCAN+rVV10": 3.47, "RPBE": 2.5}, "binding against two clusters, of 3 and 2 atoms": {"PBEsol": 1.14, "r²SCAN+rVV10": 1.2, "RPBE": 0.8}}, "agreement_on_the_sign": {"heaped less flat, for the whole cluster (positive if flat is lower)": "all 3 methods agree"}, "changes_of_form": ["Of the flat structures that PBEsol followed, 6 became heaped. So the one that is given may be barely stable, or a saddle."], "structures_in_PBEsol": {"surface_cell_ang": [[11.25, 0.0], [-4.16, 10.45]], "flat": {"shape": "planar", "raised_atoms": 0, "distances_between_neighbours_ang": [2.35, 2.39, 2.42, 2.5, 2.54], "each_atom's_nearest_in_the_slab_ang": ["O 1.94", "O 1.91", "O 1.95, O 2.13", "O 1.92", "O 1.94"], "heights_over_the_clean_slab's_highest_atom_but_H_ang": [0.93, 0.95, 0.77, 0.96, 0.91], "largest_move_of_a_slab_atom_but_H_ang": 0.36, "bader_charge_e": 1.71, "atoms'_Hirshfeld_moments_muB": [0.0, 0.0, 0.0, 0.0, 0.0], "moment_of_the_cell_muB": 3.3, "work_function_eV": 4.83, "binding_within_the_cluster_lifted_off_and_frozen_eV": 8.21, "binding_of_that_frozen_cluster_to_the_slab_eV": 8.03, "distance_to_its_periodic_image_ang": 5.9, "atoms_from_its_middle_ang": ["Cu 0.16 1.03 0.02", "Cu 2.20 -0.42 0.05", "Cu -1.77 2.49 -0.13", "Cu -1.32 -0.80 0.05", "Cu 0.73 -2.30 0.01"], "nearest_slab_atoms_ang": ["O 3.42 0.84 -0.71", "O -2.41 -2.19 -0.70", "O 0.11 -3.95 -0.81", "O 0.91 2.61 -0.84", "O -1.67 4.32 -0.79", "O -1.41 2.07 -2.20", "O -0.19 -1.67 -2.22", "Ru 1.80 -1.58 -2.17", "Ru -0.80 0.20 -2.23", "O 1.18 0.31 -2.24", "Ru -3.41 1.95 -2.19", "Ru -0.27 3.67 -2.05", "O -2.77 0.09 -2.11", "O 3.76 -1.47 -2.06", "O 2.44 -3.46 -2.02", "Ru -1.29 -3.24 -2.01", "Ru 2.30 1.87 -2.02", "O -4.00 3.82 -2.03", "Ru -3.81 -1.55 -1.98", "Ru 4.82 0.18 -1.97"]}, "heaped": {"shape": "three-dimensional", "raised_atoms": 1, "distances_between_neighbours_ang": [2.34, 2.34, 2.34, 2.34, 2.44, 2.48, 2.65, 2.66], "each_atom's_nearest_in_the_slab_ang": ["O 1.88", "O 1.88", "O 1.89", "O 3.92", "O 1.89"], "heights_over_the_clean_slab's_highest_atom_but_H_ang": [0.98, 0.98, 0.94, 2.44, 0.94], "largest_move_of_a_slab_atom_but_H_ang": 0.32, "bader_charge_e": 1.44, "atoms'_Hirshfeld_moments_muB": [0.0, 0.0, 0.0, 0.0, 0.0], "moment_of_the_cell_muB": 3.5, "work_function_eV": 4.58, "binding_within_the_cluster_lifted_off_and_frozen_eV": 9.08, "binding_of_that_frozen_cluster_to_the_slab_eV": 7.94, "distance_to_its_periodic_image_ang": 7.7, "atoms_from_its_middle_ang": ["Cu -0.42 1.76 -0.28", "Cu -1.79 -0.26 -0.27", "Cu 0.39 -1.77 -0.32", "Cu 0.02 -0.01 1.19", "Cu 1.79 0.28 -0.32"], "nearest_slab_atoms_ang": ["O 0.35 3.28 -1.06", "O -2.92 -1.54 -1.06", "O 2.92 1.55 -1.15", "O -0.36 -3.28 -1.15", "Ru 1.31 -0.89 -2.54", "Ru -1.30 0.88 -2.54", "O -0.68 -0.99 -2.54", "O 0.67 0.99 -2.54", "O 3.28 -0.79 -2.43", "O 1.94 -2.75 -2.43", "O -1.93 2.75 -2.43", "O -3.27 0.77 -2.43", "Ru -1.78 -2.57 -2.37", "Ru 1.73 2.60 -2.37", "Ru -0.78 4.32 -2.34", "Ru -4.30 -0.88 -2.33", "Ru 4.34 0.85 -2.36", "Ru 0.81 -4.34 -2.36"]}}, "lone_adatom": {"binding_against_the_free_atom_eV": {"PBEsol": 2.47, "r²SCAN+rVV10": 2.63, "RPBE": 1.76}, "in_PBEsol": {"each_atom's_nearest_in_the_slab_ang": ["O 1.84"], "heights_over_the_clean_slab's_highest_atom_but_H_ang": [0.92], "largest_move_of_a_slab_atom_but_H_ang": 0.25, "bader_charge_e": 0.5, "atoms'_Hirshfeld_moments_muB": [0.0], "moment_of_the_cell_muB": 4.5, "work_function_eV": 4.99}}, "free_atom's_unpaired_electrons": {"PBEsol": 1.0, "r²SCAN+rVV10": 1.0, "RPBE": 1.0}, "bulk_metal_cohesive_energy_eV": {"PBEsol": 4.08, "r²SCAN+rVV10": 4.14, "RPBE": 3.04}, "clean_slab_in_PBEsol": {"work_function_eV": 5.39}, "other_runs": "Those of the lone adatom, the clean slab and the other references are in this pair's record of two atoms, and each smaller cluster's in its own.", "notes_on_the_results": {"doubts": ["The clean slab is magnetic in PBEsol, r²SCAN+rVV10 and RPBE, which may be an artefact, and the energies there include whatever of that magnetism the metal quenches."]}, "run_times": ["relaxations with a learned potential, and not DFT, 5 runs (113 atoms): 3 to 36 s each on one shared H100.", "search for a cluster's structures on the learned potential PET-MAD-S v1.6.0 (113 atoms): 1,234 s on 8 vCPUs (AMD EPYC).", "search for a cluster's structures on the learned potential PET-OMat-S v1.0.0 (113 atoms): 758 s on 8 vCPUs (AMD EPYC).", "PBEsol points of a first look at a cluster, in the DFT code, 9 runs (113 atoms): 109 to 349 s each on 16 vCPUs (AMD EPYC, Intel Xeon).", "PBEsol points of a first look at a cluster (first steps chosen on PET-MAD-S v1.6.0, corrected to them), in the DFT code, 4 runs (113 atoms): 127 to 256 s each on 16 vCPUs (AMD EPYC, Intel Xeon).", "PBEsol points of a first look at a cluster (first steps chosen on PET-OMat-S v1.0.0, corrected to them), in the DFT code, 3 runs (113 atoms): 227 to 374 s each on 16 vCPUs (Intel Xeon).", "PBEsol points that relax a cluster, in the DFT code, 3 runs (113 atoms): 210 to 624 s each on 16 vCPUs (AMD EPYC, Intel Xeon).", "PBEsol points that relax a cluster (first steps chosen on PET-MAD-S v1.6.0, corrected to them), in the DFT code, 2 runs (113 atoms): 471 to 677 s each on 16 vCPUs (Intel Xeon).", "PBEsol points that relax a cluster (first steps chosen on PET-OMat-S v1.0.0, corrected to them), in the DFT code (113 atoms): 176 s on 16 vCPUs (AMD EPYC).", "PBEsol points that relax a cluster, with the search for lower states, in the DFT code, 4 runs (113 atoms): 651 to 3,210 s each on 32 vCPUs (AMD EPYC, Intel Xeon).", "PBEsol points that relax a cluster, with the search for lower states (first steps chosen on PET-MAD-S v1.6.0, corrected to them), in the DFT code, 2 runs (113 atoms): 684 to 1,247 s each on 32 vCPUs (AMD EPYC).", "PBEsol points that relax a cluster, with the search for lower states (first steps chosen on PET-OMat-S v1.0.0, corrected to them), in the DFT code (113 atoms): 3,929 s on 32 vCPUs (Intel Xeon).", "r²SCAN+rVV10 points that relax a cluster, with the search for lower states (first steps chosen on PET-MAD-S v1.6.0, corrected to them), in the DFT code (113 atoms): 2,371 s on 32 vCPUs (Intel Xeon).", "RPBE points that relax a cluster, with the search for lower states (first steps chosen on PET-MAD-S v1.6.0, corrected to them), in the DFT code (113 atoms): 1,297 s on 32 vCPUs (Intel Xeon).", "PBEsol single points of a cluster lifted off its slab, with the search for lower states, in the DFT code, 2 runs (5 atoms): 30 to 37 s each on 8 vCPUs (AMD EPYC, Intel Xeon).", "r²SCAN+rVV10 points that relax a cluster, with the search for lower states (first steps chosen on PET-OMat-S v1.0.0, corrected to them), in the DFT code (113 atoms): 1,365 s on 32 vCPUs (Intel Xeon).", "RPBE points that relax a cluster, with the search for lower states (first steps chosen on PET-OMat-S v1.0.0, corrected to them), in the DFT code (113 atoms): 1,333 s on 32 vCPUs (AMD EPYC 9755)."]}